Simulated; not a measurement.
{"property": "nucleation of a metal on a surface: a small cluster, flat against heaped", "metal": "Al", "atoms": 6, "substrate": "Cu(100)", "series": ["Al clusters on Cu(100), by the number of atoms", "Clusters of 6 atoms on Cu(100), by the metal", "Clusters of 6 Al atoms, by the substrate"], "slab": "The slab was cut from the bulk crystal, and its lowest 32 atoms are held. Its cell has 80 atoms.", "method": "Plane-wave PAW DFT, with a dipole correction, a 3×3 k-mesh and 0.15 eV of Gaussian smearing, from which the energies are extrapolated to none. r²SCAN+rVV10 (cutoff 450 eV) chose the structures. RPBE (420 eV) and PBEsol (420 eV) relaxed those again wherever they give a value, with no wider search. Each of these has its own lattice constant. In the DFT code each final energy had a search for lower electronic states with collinear spins, which doesn't try every magnetic order. There is no spin–orbit, zero-point or thermal term, and no vibrations were calculated. The free atom is in each method's lowest state, which needn't be the real atom's.", "search": "The learned potentials PET-MAD-S v1.6.0 and PET-OMat-S v1.0.0 (with D3) relaxed 200 random, grown and altered starts, and any that split or came within 4.3 Å of its periodic image was dropped. r²SCAN+rVV10 at 450 eV on a 2×2 k-mesh shifted off Γ began to relax 11 of their low structures, and went on with 3, of which 3 had the full settings. A potential also chose some of the relaxations' steps, but every structure here ends on DFT's own forces (at most 0.06 eV/Å, or 0.08 in the other relaxed methods).", "definitions": "A cluster is heaped if an atom sits on top of others, or stands over 1.2 Å above one and clearly further from the slab, so an upright one counts. Any other is called flat, and can be tilted, puckered or even three-dimensional. Either may be a saddle. One under which a bond of the slab has parted counts apart, as reacted. Reactions, alloying and defects weren't searched for. But for their difference, the energies are of the lower of flat and heaped, and a positive binding is a gain.", "known_errors": "This method missed our own marks against measurements. In r²SCAN+rVV10, dimers' binding on metals had a median error of 47% (0.09 eV; always guessing the measured median gives 34%), too strong in 6 of 14, with the right sign in 10 of 11 changes over 0.1 eV. Lone atoms' binding, nearly all on metals, had a median error of 26% (0.53 eV; always guessing the measured median gives 15%), too strong in 21 of 26, with the right sign in 48 of 62 changes over 0.1 eV. Whether the flat cluster of six is the lower gave the observed wetting in 50 of 59 pairs, and wrongly said 'wets' in 9 and 'does not wet' in 0, while guessing that metals alone are wetted gets 50. No nitride, silica or passivated face was among these. A search of twice the effort from another seed, on 25 random pairs of this sort, ended over 0.1 eV lower for 8 of 129 structures and as much higher for 1 (by at most 1.2 eV, or 11% of that one's binding against free atoms). It found 6 forms that the first hadn't, and missed 3. With a denser mesh (and a metal one layer thicker) or a wider sheet, the binding per atom of 12 clusters of four against free atoms moved by at most 0.09 eV (2%). Heaped less flat moved by at most 0.11 eV (10% of its mean size), but for one case whose new search missed the lowest heap, by 2.0 eV.", "doubts": ["Some of these results are doubtful; see the notes after them."], "energies_eV": {"heaped less flat, for the whole cluster (positive if flat is lower)": {"r²SCAN+rVV10": 0.71, "RPBE": 0.45, "PBEsol": 0.7}, "binding per atom, against lone adatoms": {"r²SCAN+rVV10": 0.27, "RPBE": 0.28, "PBEsol": 0.26}, "binding of the last atom, against a lone adatom": {"r²SCAN+rVV10": 0.56, "RPBE": 0.54, "PBEsol": 0.52}, "energy per atom over the bulk metal": {"r²SCAN+rVV10": -0.32, "RPBE": -0.16, "PBEsol": -0.29}, "binding per atom, against free atoms": {"r²SCAN+rVV10": 4.06, "RPBE": 3.31, "PBEsol": 4.1}, "binding against two clusters, of 4 and 2 atoms": {"r²SCAN+rVV10": 0.59, "RPBE": 0.59, "PBEsol": 0.57}, "binding against two clusters, of 3 and 3 atoms": {"r²SCAN+rVV10": 0.84, "RPBE": 0.81, "PBEsol": 0.82}}, "agreement_on_the_sign": {"heaped less flat, for the whole cluster (positive if flat is lower)": "all 3 methods agree", "binding per atom, against lone adatoms": "all 3 methods agree"}, "structures_in_r²SCAN+rVV10": {"surface_cell_ang": [[10.07, 0.0], [0.0, 10.07]], "flat": {"shape": "planar", "raised_atoms": 0, "distances_between_neighbours_ang": [2.62, 2.62, 2.62, 2.62, 2.66, 2.66, 2.74], "each_atom's_nearest_in_the_slab_ang": ["Cu 2.43, Cu 2.47, Cu 2.49, Cu 2.64", "Cu 2.48, Cu 2.48, Cu 2.63, Cu 2.63", "Cu 2.48, Cu 2.48, Cu 2.63, Cu 2.63", "Cu 2.43, Cu 2.47, Cu 2.49, Cu 2.64", "Cu 2.43, Cu 2.47, Cu 2.49, Cu 2.64", "Cu 2.43, Cu 2.47, Cu 2.49, Cu 2.64"], "heights_over_the_clean_slab's_highest_atom_but_H_ang": [1.77, 1.84, 1.84, 1.77, 1.77, 1.77], "largest_move_of_a_slab_atom_but_H_ang": 0.12, "bader_charge_e": 4.34, "atoms'_Hirshfeld_moments_muB": [0.0, 0.0, 0.0, 0.0, 0.0, 0.0], "moment_of_the_cell_muB": 0.0, "work_function_eV": 4.42, "binding_within_the_cluster_lifted_off_and_frozen_eV": 11.04, "binding_of_that_frozen_cluster_to_the_slab_eV": 13.33, "distance_to_its_periodic_image_ang": 4.8, "atoms_from_its_middle_ang": ["Al 1.33 -2.62 -0.02", "Al 1.37 0.00 0.05", "Al -1.37 0.00 0.05", "Al -1.33 2.62 -0.02", "Al 1.33 2.62 -0.02", "Al -1.33 -2.62 -0.02"], "nearest_slab_atoms_ang": ["Cu -2.56 -3.81 -1.75", "Cu 2.55 3.81 -1.75", "Cu -2.55 3.81 -1.75", "Cu 2.55 -3.81 -1.75", "Cu 0.00 3.82 -1.72", "Cu 0.00 -3.82 -1.72", "Cu 2.59 1.28 -1.70", "Cu 2.59 -1.27 -1.70", "Cu -2.59 -1.28 -1.70", "Cu -2.59 1.27 -1.70", "Cu 0.00 -1.24 -1.83", "Cu 0.00 1.24 -1.83"]}, "heaped": {"shape": "three-dimensional", "raised_atoms": 1, "distances_between_neighbours_ang": [2.61, 2.63, 2.63, 2.63, 2.63, 2.68, 2.76, 2.77, 2.79], "each_atom's_nearest_in_the_slab_ang": ["Cu 2.40, Cu 2.50, Cu 2.51, Cu 2.61", "Cu 2.38, Cu 2.48, Cu 2.49, Cu 2.60", "Cu 2.42, Cu 2.49, Cu 2.51, Cu 2.59", "Cu 3.48", "Cu 2.46, Cu 2.49, Cu 2.58, Cu 2.65", "Cu 2.39, Cu 2.41, Cu 2.49, Cu 2.49"], "heights_over_the_clean_slab's_highest_atom_but_H_ang": [1.79, 1.75, 1.81, 3.56, 1.84, 1.68], "largest_move_of_a_slab_atom_but_H_ang": 0.13, "bader_charge_e": 4.15, "atoms'_Hirshfeld_moments_muB": [0.0, 0.0, 0.0, 0.0, 0.0, 0.0], "moment_of_the_cell_muB": 0.0, "work_function_eV": 4.33, "binding_within_the_cluster_lifted_off_and_frozen_eV": 11.16, "binding_of_that_frozen_cluster_to_the_slab_eV": 12.51, "distance_to_its_periodic_image_ang": 4.8, "atoms_from_its_middle_ang": ["Al 1.17 -2.01 -0.28", "Al -1.60 -2.01 -0.32", "Al -1.59 0.75 -0.26", "Al -0.26 -0.69 1.49", "Al 1.20 0.67 -0.23", "Al 1.08 3.29 -0.39"], "nearest_slab_atoms_ang": ["Cu -2.77 -3.17 -2.05", "Cu 2.34 4.47 -2.05", "Cu 2.34 -3.14 -2.04", "Cu -0.23 4.47 -2.04", "Cu -2.77 1.93 -2.03", "Cu 2.39 1.90 -1.99", "Cu -0.21 -3.18 -2.01", "Cu 2.40 -0.63 -1.98", "Cu -0.28 1.97 -2.00", "Cu -2.81 -0.61 -1.99", "Cu -0.20 -0.59 -1.99"]}}, "lone_adatom": {"binding_against_the_free_atom_eV": {"r²SCAN+rVV10": 3.79, "RPBE": 3.04, "PBEsol": 3.85}, "in_r²SCAN+rVV10": {"each_atom's_nearest_in_the_slab_ang": ["Cu 2.42, Cu 2.42, Cu 2.42, Cu 2.42"], "heights_over_the_clean_slab's_highest_atom_but_H_ang": [1.63], "largest_move_of_a_slab_atom_but_H_ang": 0.06, "bader_charge_e": 0.97, "atoms'_Hirshfeld_moments_muB": [0.0], "moment_of_the_cell_muB": 0.0, "work_function_eV": 4.52}}, "free_atom's_unpaired_electrons": {"r²SCAN+rVV10": 1.0, "RPBE": 1.0, "PBEsol": 1.0}, "bulk_metal_cohesive_energy_eV": {"r²SCAN+rVV10": 3.74, "RPBE": 3.16, "PBEsol": 3.81}, "clean_slab_in_r²SCAN+rVV10": {"work_function_eV": 4.6}, "other_runs": "Those of the lone adatom, the clean slab and the other references are in this pair's record of two atoms, and each smaller cluster's in its own.", "notes_on_the_results": {"doubts": ["With 4, 5 and 6 Al a learned potential gave a lower structure that came too near its periodic image, such as an endless chain, so a larger cell may hold a lower and longer shape."]}, "run_times": ["search for a cluster's structures on the learned potential PET-MAD-S v1.6.0 (86 atoms): 550 s on 8 vCPUs (AMD EPYC).", "search for a cluster's structures on the learned potential PET-OMat-S v1.0.0 (86 atoms): 322 s on 8 vCPUs (AMD EPYC).", "r²SCAN+rVV10 points of a first look at a cluster (first steps chosen on PET-MAD-S v1.6.0, corrected to them), in the DFT code, 7 runs (86 atoms): 85 to 278 s each on 8 vCPUs (AMD EPYC, Intel Xeon).", "r²SCAN+rVV10 points of a first look at a cluster (first steps chosen on PET-OMat-S v1.0.0, corrected to them), in the DFT code, 4 runs (86 atoms): 131 to 169 s each on 8 vCPUs (AMD EPYC, Intel Xeon).", "r²SCAN+rVV10 points that relax a cluster, with the search for lower states (first steps chosen on PET-MAD-S v1.6.0, corrected to them), in the DFT code, 3 runs (86 atoms): 719 to 1,003 s each on 16 vCPUs (Intel Xeon).", "RPBE points that relax a cluster, with the search for lower states (first steps chosen on PET-MAD-S v1.6.0, corrected to them), in the DFT code, 2 runs (86 atoms): 529 to 635 s each on 16 vCPUs (Intel Xeon, Intel Xeon 6975P-C).", "PBEsol points that relax a cluster, with the search for lower states (first steps chosen on PET-MAD-S v1.6.0, corrected to them), in the DFT code, 2 runs (86 atoms): 273 to 1,129 s each on 16 vCPUs (Intel Xeon).", "r²SCAN+rVV10 single points of a cluster lifted off its slab, with the search for lower states, in the DFT code, 2 runs (6 atoms): 224 s each on 8 vCPUs (AMD EPYC 9755)."]}